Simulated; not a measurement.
{"material": "P-3m1 Pr₂O₃(01-11) on P4/nmm LaOF(101)", "family": "junctions of semiconductors and insulators", "design": {"substrate": "LaOF", "film": "Pr2O3", "fit": 1}, "method": "One abrupt interface between two stoichiometric slabs in vacuum, at 0 K, with the film strained to the substrate. Indices are on the axes of each space group's standard setting. Each crystal was relaxed beforehand in r²SCAN+rVV10 in VASP. The learned potential PET-MAD ranked its faces and endings, and with D3 chose the arrangement, and but for magnetic metals and some other magnets set the film's thinning and inner displacements and each slab's far face, which DFT holds as they are. r²SCAN+rVV10 in our DFT code (PAW, 480 eV, dipole correction) relaxed up to 6 Å on each side of the interface, and the same atoms of each slab alone, for up to three pairs of endings. The values are those of the pair with the highest work of separation less the cost of its two cuts, which is the potential's less what the bare slabs gain in DFT. Band edges are those of the unstrained bulk crystals in HSE06, plus any spin–orbit shift from r²SCAN in VASP, lined up by the atoms' potentials in each slab's middle, and followed to the interface along any field there.", "check_against_measurements": {"summary": "The valence offsets were compared with published measurements on 103 pairs, whatever face was measured, and the conduction offsets on 40, many of them derived from measured gaps. They were 0.91 and 0.93 eV off (root mean square). Half of the valence offsets were within 0.38 eV, but 19 missed by over 1 eV, and the worst by 3.9 eV. Sorted afterwards, those with a face that is said to be made neutral by a partly filled plane, or with a warning of a field, did no better than predicting no change, and those with a gap of over 6 eV were about 1.2 eV off. The work and the dipole are unchecked. About a fifth of the library was added after this comparison: most of its magnets, ordered alloys and semimetals, every crystal of over 24 atoms, and those with Pr, Nd or a noble gas.", "properties": {"valence offset": {"bar": "missed, with a mean error in a change of 0.92 eV, against a bar of 0.35 and 1.76 for predicting no change", "least_change_taken_as_resolved": "0.95 eV"}, "conduction offset": {"bar": "missed, with a mean error in a change of 0.70 eV, against a bar of 0.35 and 1.42 for predicting no change", "least_change_taken_as_resolved": "0.95 eV"}}}, "warnings": ["The 4f electrons of Pr are held in the core, as for a trivalent atom, by pslibrary's PAW files with an added f projector that was set by agreement with VASP.", "In real Pr₂O₃, 4f levels can lie inside this gap, which may then be narrower by over 1 eV, with a higher valence edge, and neither code has them.", "Nothing tests how far the two crystals would react in time, or whether this interface could be grown. Other faces, endings or oxygen contents can give very different values."], "substrate": {"formula": "LaOF", "space_group": "P4/nmm", "lattice_lengths_A": [4.059, 4.059, 5.797], "face": "(101)", "cells_in_the_ending": 1, "outer_planes_before_relaxing": "OF, La₂ at 0.8 Å, OF at 1.7 Å", "on_the_relaxed_bare_face": "each element's outermost atom lies at a depth of 0.0 Å for O, 0.0 Å for F and 0.7 Å for La", "hse06_gap_eV": 6.39, "r2scan_rvv10_gap_without_spin_orbit_coupling_eV": 5.02, "spin_orbit_coupling_included": true, "bare_ionisation_energy_eV": 6.68, "bare_electron_affinity_eV": 0.29}, "film": {"formula": "Pr2O3", "space_group": "P-3m1", "lattice_lengths_A": [3.882, 3.882, 6.031], "face": "(01-11)", "cells_in_the_ending": 1, "outer_planes_before_relaxing": "O, PrO at 0.8 Å, Pr at 1.2 Å, O at 1.8 Å", "on_the_relaxed_bare_face": "each element's outermost atom lies at a depth of 0.0 Å for O and 0.5 Å for Pr", "note": "The lattice lengths are the unstrained crystal's, and the bare levels the strained film's.", "hse06_gap_eV": 5.2, "r2scan_rvv10_gap_without_spin_orbit_coupling_eV": 4.14, "spin_orbit_coupling_included": true, "bare_ionisation_energy_eV": 6.03, "bare_electron_affinity_eV": 0.84}, "fit": "2 cells of Pr₂O₃(01-11) on 2 of LaOF(101), with [2-1-10] along [010], in 57.4 Å² and 142 atoms; the film is strained by +4.6% and +2.5% in the plane and −3.7% along its normal", "values": {"valence_offset_eV": 0.18, "conduction_offset_eV": -1.02, "work_of_separation_J_per_m2": 1.33, "shortest_distance_across_A": 2.44, "interface_dipole_eV": -0.47, "alignment": "straddling (type I), with the lower conduction edge in Pr₂O₃ and the higher valence edge in Pr₂O₃"}, "standard_errors": {}, "definitions": {"valence_offset_eV": "The film's valence edge less the substrate's.", "conduction_offset_eV": "The film's conduction edge less the substrate's.", "work_of_separation_J_per_m2": "The energy to part the interface into two relaxed slabs, with the film still strained.", "shortest_distance_across_A": "The shortest distance between an atom of the substrate and one of the film.", "interface_dipole_eV": "How far joining raises the film's levels against the substrate's, from where a common vacuum level puts them."}, "search": ["the learned potential PET-MAD, with D3's dispersion, relaxed 32 placings, and has a work of separation of 1.24 J/m² for this one", "LaOF ends, before relaxing and in one cell of its face, in OF, La₂ at 0.8 Å, OF at 1.7 Å", "Pr₂O₃ ends, before relaxing and in one cell of its face, in O, PrO at 0.8 Å, Pr at 1.2 Å, O at 1.8 Å", "the potential has no spin, and was given La in place of Pr"], "other_endings": [], "bonding": "shortest distance across 2.44 Å (Pr–O, the film's atom first); contacts within 1.17 times their covalent radii and 0.7 Å of both atoms' shortest: Pr–O 3.5 per nm² at 2.44 Å, Pr–F 3.5 per nm² at 2.44 Å, O–La 7.0 per nm² at 2.45–2.99 Å", "structure": {"cell_A": [[4.059, 0.0, 0.0], [0.0, 14.153, 0.0], [0.0, 0.0, 51.84]], "symbols": "O F La La O F O F La La O F O F La La O F O F La La O F O F La La O F O F La La O F O F La La O F O F La La O F O F La La O F O F La La O F O F La La O F O F La La O F O Pr O Pr O O Pr O Pr O O Pr O Pr O O Pr O Pr O O Pr O Pr O O Pr O Pr O O Pr O Pr O O Pr O Pr O O Pr O Pr O O Pr O Pr O O Pr O Pr O O Pr O Pr O O Pr O Pr O O Pr O Pr O", "substrate_atoms": 72, "positions_from_the_learned_potential_A": [[2.03, 1.32, 6.65], [0.0, 4.91, 6.67], [0.0, 0.35, 7.33], [2.03, 3.52, 7.54], [0.0, 2.5, 8.29], [2.03, 6.05, 8.32], [2.03, 3.67, 9.91], [0.0, 0.15, 9.89], [4.06, 2.65, 10.64], [2.03, 5.86, 10.86], [0.0, 4.84, 11.59], [2.03, 1.3, 11.59], [2.03, 6.01, 13.25], [0.0, 2.47, 13.25], [0.0, 4.98, 13.97], [2.03, 1.12, 14.19], [0.0, 0.09, 14.91], [2.03, 3.63, 14.91], [2.03, 1.26, 16.58], [0.0, 4.8, 16.58], [0.0, 0.23, 17.3], [2.03, 3.45, 17.52], [0.0, 2.42, 18.24], [2.03, 5.96, 18.24], [2.03, 3.58, 19.9], [0.0, 0.05, 19.9], [4.05, 2.56, 20.62], [1.96, 5.77, 20.84], [3.99, 4.76, 21.56], [2.03, 1.2, 21.61], [1.86, 5.97, 23.26], [4.04, 2.34, 23.17], [3.87, 4.91, 23.96], [2.24, 1.0, 24.19], [0.23, 0.09, 25.01], [1.83, 3.44, 24.6], [2.03, 8.4, 6.65], [0.0, 11.99, 6.67], [0.0, 7.43, 7.33], [2.03, 10.6, 7.54], [0.0, 9.58, 8.29], [2.03, 13.13, 8.32], [2.03, 10.74, 9.91], [0.0, 7.22, 9.89], [4.06, 9.73, 10.64], [2.03, 12.94, 10.86], [0.0, 11.92, 11.59], [2.03, 8.38, 11.59], [2.03, 13.08, 13.25], [0.0, 9.54, 13.25], [0.0, 12.06, 13.97], [2.03, 8.2, 14.19], [0.0, 7.17, 14.91], [2.03, 10.71, 14.91], [2.03, 8.33, 16.58], [0.0, 11.87, 16.58], [0.0, 7.31, 17.3], [2.03, 10.53, 17.52], [0.0, 9.5, 18.24], [2.03, 13.04, 18.24], [2.03, 10.66, 19.9], [0.0, 7.12, 19.9], [0.01, 9.64, 20.62], [2.09, 12.85, 20.84], [0.07, 11.84, 21.56], [2.02, 8.28, 21.61], [2.2, 13.05, 23.26], [0.01, 9.41, 23.18], [0.18, 11.99, 23.97], [1.81, 8.08, 24.2], [3.83, 7.16, 25.01], [2.23, 10.52, 24.6], [1.01, 9.9, 45.19], [3.04, 10.96, 44.69], [1.01, 13.12, 44.21], [3.04, 0.72, 44.06], [3.04, 8.92, 43.51], [3.04, 11.52, 42.44], [1.01, 12.65, 41.86], [3.03, 0.45, 41.62], [3.04, 9.41, 41.24], [1.01, 10.49, 40.67], [1.01, 13.21, 39.51], [3.04, 0.19, 38.94], [3.04, 9.15, 38.67], [1.01, 11.04, 38.4], [3.04, 12.18, 37.83], [3.04, 0.73, 36.69], [3.04, 8.94, 36.11], [1.01, 10.83, 35.84], [3.04, 12.72, 35.57], [1.01, 13.86, 35.01], [3.04, 9.48, 33.86], [1.02, 10.62, 33.28], [3.04, 12.51, 33.01], [1.01, 0.24, 32.75], [3.04, 1.38, 32.18], [1.07, 11.11, 31.0], [3.1, 12.2, 30.42], [0.65, 0.01, 30.14], [1.08, 8.93, 29.88], [3.17, 10.06, 29.27], [2.56, 12.74, 28.19], [0.53, 13.87, 27.43], [2.53, 1.36, 27.25], [2.5, 10.66, 27.08], [0.46, 11.67, 26.38], [3.04, 2.82, 45.19], [1.01, 3.88, 44.69], [3.04, 6.04, 44.21], [1.01, 7.8, 44.06], [1.01, 1.84, 43.51], [1.01, 4.44, 42.44], [3.04, 5.57, 41.86], [1.01, 7.53, 41.62], [1.01, 2.34, 41.24], [3.04, 3.42, 40.67], [3.04, 6.13, 39.51], [1.02, 7.27, 38.94], [1.01, 2.08, 38.67], [3.04, 3.96, 38.4], [1.01, 5.1, 37.83], [1.01, 7.81, 36.69], [1.02, 1.87, 36.11], [3.04, 3.75, 35.84], [1.01, 5.64, 35.57], [3.04, 6.78, 35.01], [1.01, 2.41, 33.86], [3.04, 3.55, 33.28], [1.01, 5.43, 33.01], [3.04, 7.32, 32.75], [1.01, 8.46, 32.18], [2.99, 4.03, 31.01], [0.96, 5.12, 30.42], [3.41, 7.09, 30.14], [2.97, 1.84, 29.88], [0.89, 2.98, 29.27], [1.49, 5.66, 28.19], [3.52, 6.8, 27.43], [1.53, 8.44, 27.24], [1.55, 3.58, 27.08], [3.6, 4.59, 26.38]], "relaxed_positions_A": [[2.03, 1.32, 6.65], [0.0, 4.91, 6.67], [0.0, 0.35, 7.33], [2.03, 3.52, 7.54], [0.0, 2.5, 8.29], [2.03, 6.05, 8.32], [2.03, 3.67, 9.91], [0.0, 0.15, 9.89], [4.06, 2.65, 10.64], [2.03, 5.86, 10.86], [0.0, 4.84, 11.59], [2.03, 1.3, 11.59], [2.03, 6.01, 13.25], [0.0, 2.47, 13.25], [0.0, 4.98, 13.97], [2.03, 1.12, 14.19], [0.0, 0.09, 14.91], [2.03, 3.63, 14.91], [2.03, 1.26, 16.58], [0.0, 4.8, 16.58], [0.0, 0.23, 17.3], [2.03, 3.45, 17.52], [0.0, 2.42, 18.24], [2.03, 5.96, 18.24], [2.03, 3.58, 19.9], [0.0, 0.05, 19.9], [4.05, 2.56, 20.63], [1.96, 5.78, 20.84], [3.98, 4.77, 21.55], [2.03, 1.19, 21.62], [1.84, 5.96, 23.27], [4.02, 2.36, 23.17], [3.84, 4.89, 23.96], [2.28, 0.99, 24.24], [0.26, 0.08, 25.02], [1.79, 3.41, 24.63], [2.03, 8.4, 6.65], [0.0, 11.99, 6.67], [0.0, 7.43, 7.33], [2.03, 10.6, 7.54], [0.0, 9.58, 8.29], [2.03, 13.13, 8.32], [2.03, 10.74, 9.91], [0.0, 7.22, 9.89], [4.06, 9.73, 10.64], [2.03, 12.94, 10.86], [0.0, 11.92, 11.59], [2.03, 8.38, 11.59], [2.03, 13.08, 13.25], [0.0, 9.54, 13.25], [0.0, 12.06, 13.97], [2.03, 8.2, 14.19], [0.0, 7.17, 14.91], [2.03, 10.71, 14.91], [2.03, 8.33, 16.58], [0.0, 11.87, 16.58], [0.0, 7.31, 17.3], [2.03, 10.53, 17.52], [0.0, 9.5, 18.24], [2.03, 13.04, 18.24], [2.03, 10.66, 19.9], [0.0, 7.12, 19.9], [0.01, 9.63, 20.63], [2.1, 12.86, 20.84], [0.08, 11.85, 21.55], [2.03, 8.27, 21.62], [2.22, 13.03, 23.27], [0.04, 9.43, 23.17], [0.21, 11.97, 23.96], [1.78, 8.07, 24.24], [3.8, 7.16, 25.02], [2.27, 10.48, 24.63], [1.01, 9.83, 45.09], [3.04, 10.88, 44.59], [1.01, 13.05, 44.11], [3.04, 0.65, 43.97], [3.04, 8.85, 43.41], [3.04, 11.45, 42.34], [1.01, 12.58, 41.76], [3.04, 0.38, 41.53], [3.04, 9.34, 41.14], [1.01, 10.42, 40.57], [1.02, 13.14, 39.42], [3.05, 0.12, 38.84], [3.04, 9.08, 38.57], [1.01, 10.97, 38.3], [3.04, 12.11, 37.73], [3.04, 0.66, 36.59], [3.05, 8.87, 36.01], [1.01, 10.76, 35.74], [3.04, 12.65, 35.48], [1.01, 13.79, 34.91], [3.04, 9.41, 33.76], [1.02, 10.55, 33.19], [3.04, 12.44, 32.92], [1.01, 0.17, 32.65], [3.04, 1.31, 32.08], [1.07, 11.08, 30.93], [3.11, 12.14, 30.36], [0.65, -0.04, 30.07], [1.1, 8.89, 29.82], [3.17, 10.01, 29.21], [2.57, 12.74, 28.16], [0.55, 13.84, 27.41], [2.51, 1.35, 27.19], [2.52, 10.67, 27.05], [0.48, 11.64, 26.37], [3.04, 2.75, 45.09], [1.01, 3.81, 44.59], [3.04, 5.97, 44.11], [1.01, 7.73, 43.97], [1.01, 1.77, 43.41], [1.01, 4.37, 42.34], [3.04, 5.5, 41.76], [1.01, 7.46, 41.53], [1.01, 2.26, 41.14], [3.04, 3.34, 40.57], [3.04, 6.06, 39.42], [1.02, 7.2, 38.84], [1.01, 2.01, 38.57], [3.04, 3.89, 38.3], [1.01, 5.03, 37.73], [1.02, 7.74, 36.59], [1.02, 1.8, 36.01], [3.04, 3.68, 35.74], [1.01, 5.57, 35.48], [3.04, 6.71, 34.91], [1.02, 2.34, 33.76], [3.05, 3.47, 33.19], [1.01, 5.36, 32.92], [3.04, 7.25, 32.65], [1.01, 8.39, 32.08], [2.98, 4.0, 30.93], [0.95, 5.06, 30.35], [3.41, 7.04, 30.07], [2.96, 1.82, 29.82], [0.89, 2.93, 29.21], [1.48, 5.66, 28.15], [3.51, 6.77, 27.41], [1.54, 8.43, 27.2], [1.54, 3.59, 27.05], [3.58, 4.57, 26.37]], "largest_force_eV_per_A": 0.024}, "run_times": ["structure search with the learned potential PET-MAD and D3 (142 atoms): 248 s on 16 vCPUs (AMD EPYC).", "r²SCAN+rVV10 potentials and edges of a bulk crystal in our DFT code, 2 runs (5 to 6 atoms): 4 to 10 s each on 16 vCPUs (AMD EPYC, Intel Xeon).", "HSE06 band edges of a bulk crystal in our DFT code (6 atoms): 8 s on 16 vCPUs (AMD EPYC).", "HSE06 band edges of a bulk crystal in our DFT code (5 atoms): 28 s on 16 vCPUs (Intel Xeon).", "r²SCAN+rVV10 relaxation of a slab in our DFT code, 3 runs (70 to 142 atoms): 74 to 355 s each on 16 vCPUs (AMD EPYC, Intel Xeon).", "r²SCAN+rVV10 single point of a slab in our DFT code, 3 runs (70 to 142 atoms): 38 to 184 s each on 16 vCPUs (AMD EPYC, Intel Xeon)."]}